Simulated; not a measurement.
{"formula": "ZrV(PO4)3", "space_group": "R3c", "property": "elastic stiffness", "method": {"name": "r²SCAN, from the stresses under small strains with the atoms relaxed, at 0 K", "program": "dft", "known_error": "In our tests of r²SCAN on semiconductors and insulators without moments, the bulk modulus was typically 6% from the measured one (167 crystals), and the shear modulus 4%, mostly too high (57)."}, "notes": ["The remaining notes are on the crystal's structure and ground state.", "The gap in r²SCAN is typically 20 to 30% too narrow, by our tests."], "caution": "Some of these results are doubtful; see the notes after them.", "structure": {"cell": {"a": 8.657, "c": 21.88}, "sites": [["Zr", "6a", 0, 0, -0.0036], ["V", "6a", 0, 0, 0.2205], ["P", "18b", 0.0695, 0.3764, 0.2784], ["O", "18b", 0.0079, 0.1894, 0.5547], ["O", "18b", 0.0621, 0.194, 0.2679], ["O", "18b", 0.1245, 0.4539, 0.6204], ["O", "18b", 0.1888, 0.4645, 0.3345]], "relaxed_in": "r²SCAN", "starting_structure": "a guess, made by putting other elements into a known structure and scaling its cell"}, "values": {"bulk_modulus_GPa": null, "shear_modulus_GPa": null, "young_modulus_GPa": null, "poisson_ratio": null, "elastically_stable": null, "elastic_constants_GPa": null, "density_g_per_cm3": 3.0}, "ground_state": {"method": "r²SCAN", "program": "dft", "energy_above_hull_meV_per_atom": 52, "magnetic_order": "none"}, "notes_on_the_results": {"notes": ["A strain of about 1% moves atoms by up to 0.21 Å, too far for the stresses to be taken as linear in it, so there are no reliable elastic constants. The crystal is very soft along that motion, or unstable. Atoms of the site O1, counting that element's sites in the structure's order, move furthest, one of them roughly along [12−1], under the strain ε₁ = −1% (x along a and y in the plane of a and b).", "A linear fit to the stresses all the same gives, in GPa, C₁₁ = 156, C₁₂ = 59.9, C₁₃ = 65.8, C₃₃ = 62.2, C₄₄ = 43.7, C₁₄ = −20.9 (atoms relaxed under strains of about 1%, x along a and y in the plane of a and b). Hill's mean of those gives a bulk modulus of 73.0 GPa and a shear modulus of 31.1 GPa. These numbers may be far off, and don't count as results."]}, "run_times": {"this_property": ["r²SCAN relaxation in a fixed cell for the elastic constants, 4 runs (34 atoms, 50 k-points): from 52 s to 80 s (both of those: 9 steps) on 16 vCPUs (AMD EPYC), summing to 4.3 min."]}}